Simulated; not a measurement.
{"formula": "CsY(NH2)4", "space_group": "C2/c", "property": "effective masses", "method": {"name": "r²SCAN without spin–orbit coupling or phonons, as the bare bands' conductivity masses, averaged over each edge's carriers at 300 K", "program": "The DFT code and BoltzTraP2 26.3.1", "known_error": "We have no test on bands as narrow as its holes', whose masses depend strongly on the functional, and whose real carriers often hop as small polarons, while in our tests the electrons' masses of 12 semiconductors were 8% off HSE06's."}, "notes": ["A carrier's mass is the harmonic mean over directions.", "The distance to the next band is the least at one k-point, among the states within 0.1 eV of the edge.", "Coordinates of k are in the reciprocal axes of the conventional cell.", "The remaining notes are on the crystal's structure and ground state.", "The gap in r²SCAN is typically 20 to 30% too narrow, by our tests."], "values": {"electron_mass_mₑ": 0.49, "electron_masses_by_direction_mₑ": {"at 15° from the normal to the ab plane": 0.51, "across that direction": 0.48}, "electron_density_of_states_mass_mₑ": 0.48, "effective_density_of_conduction_states_at_300_K_per_cm3": 8.4e+18, "conduction_bottom_at": "Γ", "distance_to_the_next_conduction_band_eV": 1.28, "hole_mass_mₑ": 4.1, "hole_masses_by_direction_mₑ": {"along b": 3.3, "at 10° from the normal to the ab plane": 3.7, "at 10° from a": 6.1}, "hole_density_of_states_mass_mₑ": 5.9, "effective_density_of_valence_states_at_300_K_per_cm3": 3.6e+20, "valence_top_at": "near k = (0.24, 0, 0.17)", "distance_to_the_next_valence_band_eV": 0.0}, "structure": {"cell": {"a": 7.329, "b": 17.94, "c": 5.827, "beta": 112.77}, "sites": [["Cs", "4e", 0, 0.193, 0.25], ["Y", "4e", 0, 0.4362, 0.25], ["N", "8f", 0.204, 0.3457, 0.1745], ["N", "8f", 0.1944, 0.4594, 0.6798], ["H", "8f", 0.1551, 0.3174, 1.0099], ["H", "8f", 0.166, 0.02, 0.2695], ["H", "8f", 0.1579, 0.1372, 0.8053], ["H", "8f", 0.1994, 0.4253, 0.8224]], "relaxed_in": "r²SCAN", "starting_structure": "a guess, made by putting other elements into another crystal's structure, and relaxing or resizing it with learned potentials"}, "ground_state": {"method": "r²SCAN", "program": "dft", "energy_above_hull_meV_per_atom": 0, "magnetic_order": "none"}, "run_times": {"this_property": ["r²SCAN single point with band energies, 6 runs (28 atoms, 32 k-points): from 11 s (bands at 54 k-points) to 30 s (bands at 320 k-points) on 16 vCPUs (Intel Xeon), summing to 2.0 min.", "r²SCAN single point with band energies (28 atoms, 32 k-points, bands at 1 k-point): 14 s on 4 vCPUs (Intel Xeon).", "BoltzTraP2, band interpolation and Boltzmann transport (28 atoms, 6 bands, 605 irreducible k-points): 23 s on 4 vCPUs (AMD EPYC).", "Together these used 34 vCPU-minutes."]}}